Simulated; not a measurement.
{"formula": "Ti4Ru", "space_group": "R-3m", "property": "orbital make-up of the electronic states", "method": {"name": "r²SCAN, with Löwdin's projections of the states", "program": "our DFT code", "known_error": "In our tests on 61 crystals, our DFT code and VASP agreed within 0.05 eV on a centre and 1 point on a share nine times in ten, but another choice of orbitals often changes a share by 10 to 60% of itself, and typically moves a centre by 0.1 eV, or by 0.3 for an early metal's d and 0.7 for a metal's p."}, "notes": ["Our DFT code projects the states on free atoms' orbitals, made orthogonal by Löwdin's method, and our own script averages over energy, so counts and shares are approximate.", "A shell's centre is the mean energy of the middle 80% of its filled states, over all its element's atoms, and its marks are the means around their 10% and 90% points. Its count includes its share of the bonds, so a formally empty shell has one too.", "Energies are from the Fermi level, and states are counted down to −12 eV, or −17 for Ti 3d. A shell may have gaps between its marks, so its centre is a mean and needn't be a level. Weight in a distant band can pull a mark far out, and the centre too.", "Densities of states are of both spins, and are converged to about 5%, except beside narrow peaks and in dips. Those at the Fermi level are averaged over about 0.1 eV, so beside a steep edge they take in its tail.", "The rest of the states lies in shells that aren't named, such as most elements' outer s, or in no orbital, as between the atoms. Most metals' empty p shells aren't projected on, so their neighbours' counts and shares take in part of that weight."], "values": {"filled_shells": {"Ti 3d": {"electrons_per_atom": 2.9, "centre_eV": -1.56, "lower_mark_eV": -3.3, "upper_mark_eV": -0.3}, "Ru 4d": {"electrons_per_atom": 7.4, "centre_eV": -2.77, "lower_mark_eV": -3.6, "upper_mark_eV": -1.6}}, "states_at_the_fermi_level_per_eV_per_atom": 0.86, "mean_states_per_eV_per_atom_in_ranges_from_the_fermi_level": {"−1.5 to 0 eV": 1.09, "−0.3 to 0 eV": 0.89, "0 to 0.3 eV": 0.94, "0 to 1.5 eV": 1.11}, "shares_at_the_fermi_level_percent": {"Ti 3d": 83, "Ru 4d": 4, "the rest": 13}, "states_at_the_fermi_level_per_eV_per_atom_of_its_element": {"Ti 3d": 0.89, "Ru 4d": 0.17}}, "structure": {"cell": {"a": 4.46, "c": 13.868}, "sites": [["Ti", "6c", 0, 0, 0.1814], ["Ti", "6c", 0, 0, 0.3974], ["Ru", "3a", 0, 0, 0]], "relaxed_in": "r²SCAN", "starting_structure": "a guess, made by putting other elements into another crystal's structure, and relaxing or resizing it with learned potentials"}, "ground_state": {"method": "r²SCAN", "program": "our DFT code", "energy_above_hull_meV_per_atom": 0, "magnetic_order": "none"}, "notes_on_the_results": {"notes": ["Within 1.5 eV of the Fermi level the density of states, per eV and atom and averaged over about 0.1 eV, is highest (1.90) at the upper end of that range. Within 1.5 eV of the Fermi level it is lowest (0.70) at +0.95 eV."]}, "run_times": {"this_property": ["Our DFT code, r²SCAN single point with density of states (5 atoms, 10×10×10 k-mesh, 18×18×18 k-mesh for the density of states): 11 s on 16 vCPUs (AMD EPYC)."]}}